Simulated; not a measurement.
{"material": "P2₁/m V₂O₅(001) on I-42d ZnSnSb₂(101)", "family": "junctions of semiconductors and insulators", "design": {"substrate": "ZnSnSb2", "film": "V2O5", "fit": 1}, "method": "One abrupt interface between two stoichiometric slabs in vacuum, at 0 K, with the film strained to the substrate. Indices are on the axes of each space group's standard setting. Each crystal was relaxed beforehand in r²SCAN+rVV10 in VASP. The learned potential PET-MAD ranked its faces and endings, and with D3 chose the arrangement, and but for magnetic metals and some other magnets set the film's thinning and inner displacements and each slab's far face, which DFT holds as they are. r²SCAN+rVV10 in our DFT code (PAW, 480 eV, dipole correction) relaxed up to 6 Å on each side of the interface, and the same atoms of each slab alone, for up to three pairs of endings. The values are those of the pair with the highest work of separation less the cost of its two cuts, which is the potential's less what the bare slabs gain in DFT. Band edges are those of the unstrained bulk crystals in HSE06, plus any spin–orbit shift from r²SCAN in VASP, lined up by the atoms' potentials in each slab's middle, and followed to the interface along any field there.", "check_against_measurements": {"summary": "The valence offsets were compared with published measurements on 103 pairs, whatever face was measured, and the conduction offsets on 40, many of them derived from measured gaps. They were 0.91 and 0.93 eV off (root mean square). Half of the valence offsets were within 0.38 eV, but 19 missed by over 1 eV, and the worst by 3.9 eV. Sorted afterwards, those with a face that is said to be made neutral by a partly filled plane, or with a warning of a field, did no better than predicting no change, and those with a gap of over 6 eV were about 1.2 eV off. The work and the dipole are unchecked. About a fifth of the library was added after this comparison: most of its magnets, ordered alloys and semimetals, every crystal of over 24 atoms, and those with Pr, Nd or a noble gas.", "properties": {"valence offset": {"bar": "missed, with a mean error in a change of 0.92 eV, against a bar of 0.35 and 1.76 for predicting no change", "least_change_taken_as_resolved": "0.95 eV"}, "conduction offset": {"bar": "missed, with a mean error in a change of 0.70 eV, against a bar of 0.35 and 1.42 for predicting no change", "least_change_taken_as_resolved": "0.95 eV"}}}, "known_limit": "Our DFT code often warns that a k-mesh, which is shifted off Γ, lacks the crystal's symmetry. For 107 bulk crystals with that warning, the HSE06 gaps were within 0.1 eV of VASP's. Its effect on the slabs is untested.", "warnings": ["Nothing tests how far the two crystals would react in time, or whether this interface could be grown. Other faces, endings or oxygen contents can give very different values."], "caution": "Some of these results are doubtful; see the notes after them.", "substrate": {"formula": "ZnSnSb2", "space_group": "I-42d", "lattice_lengths_A": [6.287, 6.287, 12.616], "face": "(101)", "cells_in_the_ending": 2, "outer_planes_before_relaxing": "Zn, Sb at 0.7 Å, Zn at 1.4 Å, Sb₂ at 2.0 Å", "on_the_relaxed_bare_face": "each element's outermost atom lies at a depth of 0.0 Å for Sb, 0.7 Å for Zn and 2.3 Å for Sn", "hse06_gap_eV": 0.36, "r2scan_rvv10_gap_without_spin_orbit_coupling_eV": 0.23, "spin_orbit_coupling_included": true, "bare_ionisation_energy_eV": 4.51, "bare_electron_affinity_eV": 4.15}, "film": {"formula": "V2O5", "space_group": "P2_1/m", "lattice_lengths_A": [6.248, 3.549, 6.996], "face": "(001)", "cells_in_the_ending": 1, "outer_planes_before_relaxing": "O, VO at 1.5 Å, O₂ at 2.2 Å, V at 2.8 Å", "on_the_relaxed_bare_face": "each element's outermost atom lies at a depth of 0.0 Å for O and 1.5 Å for V", "note": "The lattice lengths are the unstrained crystal's, and the bare levels the strained film's.", "hse06_gap_eV": 2.83, "r2scan_rvv10_gap_without_spin_orbit_coupling_eV": 1.75, "spin_orbit_coupling_included": false, "bare_ionisation_energy_eV": 9.78, "bare_electron_affinity_eV": 6.94}, "fit": "4 cells of V₂O₅(001) on 2 of ZnSnSb₂(101), with [100] along [010], in 88.6 Å² and 232 atoms; the film is strained by +0.6% and −0.7% in the plane and +0.6% along its normal", "values": {"valence_offset_eV": -2.71, "conduction_offset_eV": -0.24, "work_of_separation_J_per_m2": 0.7, "shortest_distance_across_A": 1.89, "interface_dipole_eV": 2.56, "alignment": "staggered (type II), with the lower conduction edge in V₂O₅ and the higher valence edge in ZnSnSb₂"}, "standard_errors": {"valence_offset_eV": 0.2, "conduction_offset_eV": 0.2, "interface_dipole_eV": 0.2}, "definitions": {"valence_offset_eV": "The film's valence edge less the substrate's.", "conduction_offset_eV": "The film's conduction edge less the substrate's.", "work_of_separation_J_per_m2": "The energy to part the interface into two relaxed slabs, with the film still strained.", "shortest_distance_across_A": "The shortest distance between an atom of the substrate and one of the film.", "interface_dipole_eV": "How far joining raises the film's levels against the substrate's, from where a common vacuum level puts them.", "standard_errors": "Rough allowances for tied endings, a field in a slab, charge in r²SCAN's bands or a semimetal's gap on the k-mesh. They aren't statistical, and leave out the method's own error."}, "search": ["the learned potential PET-MAD, with D3's dispersion, relaxed 64 placings of 2 pairs of endings, and has a work of separation of 0.69 J/m² for this one", "ZnSnSb₂(101) is made neutral by a partly filled outer plane, and ends, before relaxing and in 2 cells of its face, in Zn, Sb at 0.7 Å, Zn at 1.4 Å, Sb₂ at 2.0 Å", "V₂O₅ ends, before relaxing and in one cell of its face, in O, VO at 1.5 Å, O₂ at 2.2 Å, V at 2.8 Å"], "other_endings": ["in the same DFT with ZnSnSb₂ ending in Sb, Zn₂ at 0.7 Å, Sb₂ at 1.3 Å, Sn₂ at 2.1 Å, which ranks 0.04 J/m² behind: valence offset −2.72 eV, conduction offset −0.25 eV, dipole +2.70 eV and work of separation 0.72 J/m², with a bare ionisation energy of 4.35 eV for ZnSnSb₂ and O–Zn nearest across (its joined cell's furthest atom, of Zn, moved 1.48 Å; less sure, for charge in r²SCAN's own bands, a rearranged joined cell, a rearranged bare slab and the start of a reaction or of mixing)"], "bonding": "shortest distance across 1.89 Å (O–Zn, the film's atom first); contacts within 1.17 times their covalent radii and 0.7 Å of both atoms' shortest: O–Zn 3.4 per nm² at 1.89–2.13 Å, O–Sb 2.3 per nm² at 2.04 Å, O–Sn 1.1 per nm² at 2.17 Å", "structure": {"cell_A": [[6.287, 0.0, 0.0], [0.0, 14.096, 0.0], [0.0, 0.0, 57.6]], "symbols": "Zn Sb Zn Sb Sb Sn Sn Sb Sb Sn Sn Sb Sb Zn Zn Sb Sb Zn Zn Sb Sb Sn Sn Sb Sb Sn Sn Sb Sb Zn Zn Sb Sb Zn Zn Sb Sb Sn Sn Sb Sb Sn Sn Sb Sb Zn Zn Sb Sb Zn Zn Sb Sb Sn Sn Sb Sb Sn Sn Sb Sb Zn Sb Zn O O V O O V O O V O O V O O O O V O O V O O V O O V O O O O V O O V O O V O O V O O O O V O O V O O V O O V O O O O V O O V O O V O O V O O O O V O O V O O V O O V O O O O V O O V O O V O O V O O O O V O O V O O V O O V O O O O V O O V O O V O O V O O O O V O O V O O V O O V O O O O V O O V O O V O O V O O O O V O O V O O V O O V O O", "substrate_atoms": 64, "positions_from_the_learned_potential_A": [[3.09, 10.64, 7.61], [1.28, 12.25, 6.91], [2.6, 14.03, 8.31], [1.39, 2.27, 8.28], [4.85, 8.98, 8.41], [2.8, 4.18, 9.75], [6.27, 11.3, 9.24], [4.53, 13.42, 9.99], [1.31, 6.49, 9.69], [6.28, 1.44, 10.61], [3.13, 8.46, 10.62], [4.81, 3.67, 11.57], [1.58, 10.67, 11.51], [0.1, 5.78, 11.96], [3.12, 12.71, 12.07], [1.74, 0.75, 12.74], [4.88, 7.8, 12.74], [3.14, 2.86, 13.45], [0.0, 9.91, 13.45], [1.57, 4.9, 14.0], [4.72, 11.95, 14.0], [3.14, 7.08, 14.85], [0.0, 0.04, 14.85], [4.55, 2.15, 15.56], [1.4, 9.2, 15.56], [0.0, 4.26, 16.26], [3.14, 11.31, 16.26], [4.72, 6.45, 17.11], [1.57, 13.5, 17.11], [0.0, 8.49, 17.67], [3.14, 1.44, 17.67], [1.74, 3.55, 18.37], [4.88, 10.6, 18.37], [3.14, 5.66, 19.07], [0.0, 12.71, 19.07], [1.57, 7.7, 19.63], [4.72, 0.65, 19.63], [3.14, 9.89, 20.48], [0.0, 2.84, 20.48], [4.55, 4.95, 21.18], [1.4, 12.0, 21.18], [0.0, 7.07, 21.89], [3.14, 0.02, 21.89], [4.72, 9.25, 22.74], [1.57, 2.21, 22.74], [0.0, 11.29, 23.29], [3.14, 4.24, 23.29], [1.78, 6.4, 23.97], [4.84, 13.36, 23.99], [3.27, 8.45, 24.84], [6.2, 1.4, 24.57], [1.6, 10.47, 25.26], [4.71, 3.44, 25.22], [3.16, 12.63, 26.15], [6.23, 5.73, 26.01], [4.57, 7.73, 27.04], [1.27, 0.61, 26.61], [6.24, 9.97, 27.54], [2.85, 2.82, 27.31], [4.32, 11.81, 28.6], [2.14, 5.53, 27.82], [6.09, 13.7, 28.54], [4.61, 1.9, 29.26], [6.16, 3.85, 29.61], [5.19, 7.51, 50.69], [2.95, 7.51, 49.31], [4.8, 7.51, 49.18], [4.84, 9.27, 48.56], [0.44, 7.51, 48.46], [1.96, 7.51, 47.9], [2.27, 9.27, 47.42], [4.14, 7.5, 46.94], [4.46, 9.26, 46.48], [5.98, 9.26, 45.93], [1.58, 7.52, 45.8], [1.62, 9.3, 45.18], [3.45, 9.26, 45.06], [5.22, 7.43, 43.66], [1.26, 9.35, 43.66], [3.03, 7.51, 42.26], [4.87, 7.49, 42.13], [4.91, 9.28, 41.51], [0.51, 7.59, 41.43], [2.02, 7.49, 40.85], [2.33, 9.26, 40.36], [4.19, 7.51, 39.92], [4.5, 9.28, 39.44], [6.01, 9.18, 38.86], [1.62, 7.5, 38.78], [1.65, 9.29, 38.16], [3.49, 9.26, 38.03], [5.26, 7.43, 36.63], [1.29, 9.35, 36.62], [3.08, 7.52, 35.26], [5.02, 7.49, 35.09], [4.93, 9.22, 34.43], [0.55, 7.52, 34.38], [2.12, 7.54, 33.91], [2.27, 9.19, 33.19], [4.15, 7.51, 32.75], [4.45, 9.25, 32.24], [6.0, 9.27, 31.63], [1.57, 7.53, 31.15], [1.53, 9.36, 30.9], [3.43, 9.3, 30.86], [1.14, 9.59, 29.29], [5.19, 3.98, 50.69], [2.95, 3.98, 49.31], [4.8, 3.98, 49.18], [4.84, 5.74, 48.56], [0.44, 3.98, 48.46], [1.96, 3.99, 47.9], [2.27, 5.75, 47.42], [4.14, 3.98, 46.94], [4.46, 5.74, 46.48], [5.98, 5.73, 45.93], [1.58, 3.99, 45.8], [1.62, 5.78, 45.18], [3.45, 5.73, 45.06], [5.22, 3.9, 43.66], [1.26, 5.82, 43.66], [3.03, 3.99, 42.26], [4.87, 3.96, 42.13], [4.91, 5.75, 41.51], [0.51, 4.07, 41.43], [2.02, 3.96, 40.85], [2.33, 5.74, 40.36], [4.19, 3.99, 39.92], [4.5, 5.76, 39.44], [6.01, 5.66, 38.86], [1.62, 3.97, 38.78], [1.65, 5.76, 38.16], [3.49, 5.73, 38.03], [5.26, 3.9, 36.63], [1.29, 5.82, 36.62], [3.06, 4.1, 35.15], [4.95, 4.0, 35.11], [4.93, 5.77, 34.41], [0.51, 3.99, 34.36], [2.04, 4.0, 33.8], [2.24, 5.83, 33.17], [4.2, 3.99, 32.8], [4.52, 5.74, 32.38], [6.05, 5.71, 31.78], [1.68, 3.95, 31.81], [1.71, 5.82, 31.24], [3.48, 5.69, 30.91], [1.07, 5.31, 29.56], [5.19, 0.46, 50.69], [2.95, 0.46, 49.31], [4.8, 0.46, 49.18], [4.84, 2.22, 48.56], [0.44, 0.46, 48.46], [1.96, 0.46, 47.9], [2.27, 2.22, 47.42], [4.14, 0.45, 46.94], [4.46, 2.21, 46.48], [5.98, 2.21, 45.93], [1.58, 0.47, 45.8], [1.62, 2.26, 45.18], [3.45, 2.21, 45.06], [5.22, 0.38, 43.66], [1.26, 2.3, 43.66], [3.03, 0.47, 42.26], [4.87, 0.44, 42.13], [4.91, 2.23, 41.51], [0.51, 0.54, 41.43], [2.02, 0.44, 40.85], [2.33, 2.21, 40.36], [4.19, 0.47, 39.92], [4.5, 2.24, 39.44], [6.01, 2.14, 38.86], [1.62, 0.45, 38.78], [1.65, 2.24, 38.16], [3.49, 2.21, 38.03], [5.26, 0.38, 36.63], [1.29, 2.3, 36.62], [3.05, 0.43, 35.24], [4.91, 0.39, 35.12], [4.91, 2.22, 34.51], [0.49, 0.46, 34.39], [2.03, 0.42, 33.87], [2.4, 2.21, 33.37], [4.23, 0.43, 32.88], [4.56, 2.2, 32.62], [6.06, 2.22, 31.88], [1.66, 0.46, 31.86], [1.67, 2.21, 31.31], [3.57, 2.12, 30.98], [1.35, 2.34, 29.69], [5.19, 11.03, 50.69], [2.95, 11.03, 49.31], [4.8, 11.03, 49.18], [4.84, 12.79, 48.56], [0.44, 11.03, 48.46], [1.96, 11.03, 47.9], [2.27, 12.79, 47.42], [4.14, 11.03, 46.94], [4.46, 12.78, 46.48], [5.98, 12.78, 45.93], [1.58, 11.04, 45.8], [1.62, 12.83, 45.18], [3.45, 12.78, 45.06], [5.22, 10.95, 43.66], [1.26, 12.87, 43.66], [3.03, 11.04, 42.26], [4.87, 11.01, 42.13], [4.91, 12.8, 41.51], [0.51, 11.12, 41.43], [2.02, 11.01, 40.85], [2.33, 12.78, 40.36], [4.19, 11.04, 39.92], [4.5, 12.81, 39.44], [6.01, 12.71, 38.86], [1.62, 11.02, 38.78], [1.65, 12.81, 38.16], [3.49, 12.78, 38.03], [5.26, 10.95, 36.63], [1.29, 12.87, 36.62], [3.04, 10.93, 35.16], [4.92, 10.94, 35.1], [4.91, 12.72, 34.47], [0.51, 10.97, 34.34], [2.04, 10.97, 33.79], [2.32, 12.76, 33.35], [4.17, 10.98, 32.78], [4.55, 12.76, 32.48], [6.04, 12.77, 31.85], [1.65, 11.04, 31.67], [1.72, 12.81, 31.22], [3.51, 12.84, 31.01], [1.26, 13.0, 29.65]], "relaxed_positions_A": [[3.09, 10.64, 7.61], [1.28, 12.25, 6.91], [2.6, 14.03, 8.31], [1.39, 2.27, 8.28], [4.85, 8.98, 8.41], [2.8, 4.18, 9.75], [6.27, 11.3, 9.24], [4.53, 13.42, 9.99], [1.31, 6.49, 9.69], [6.28, 1.44, 10.61], [3.13, 8.46, 10.62], [4.81, 3.67, 11.57], [1.58, 10.67, 11.51], [0.1, 5.78, 11.96], [3.12, 12.71, 12.07], [1.74, 0.75, 12.74], [4.88, 7.8, 12.74], [3.14, 2.86, 13.45], [0.0, 9.91, 13.45], [1.57, 4.9, 14.0], [4.72, 11.95, 14.0], [3.14, 7.08, 14.85], [0.0, 0.04, 14.85], [4.55, 2.15, 15.56], [1.4, 9.2, 15.56], [0.0, 4.26, 16.26], [3.14, 11.31, 16.26], [4.72, 6.45, 17.11], [1.57, 13.5, 17.11], [0.0, 8.49, 17.67], [3.14, 1.44, 17.67], [1.74, 3.55, 18.37], [4.88, 10.6, 18.37], [3.14, 5.66, 19.07], [0.0, 12.71, 19.07], [1.57, 7.7, 19.63], [4.72, 0.65, 19.63], [3.14, 9.89, 20.48], [0.0, 2.84, 20.48], [4.55, 4.95, 21.18], [1.4, 12.0, 21.18], [0.0, 7.07, 21.89], [3.14, 0.02, 21.89], [4.72, 9.25, 22.74], [1.57, 2.21, 22.74], [0.0, 11.29, 23.29], [3.14, 4.24, 23.29], [1.78, 6.4, 23.98], [4.83, 13.36, 23.98], [3.34, 8.43, 24.89], [6.19, 1.39, 24.54], [1.64, 10.45, 25.24], [4.7, 3.42, 25.24], [3.18, 12.61, 26.14], [6.22, 5.71, 26.03], [4.61, 7.73, 27.17], [1.23, 0.56, 26.6], [6.31, 9.96, 27.53], [2.81, 2.76, 27.29], [4.37, 11.75, 28.56], [2.16, 5.48, 27.81], [6.06, 13.7, 28.58], [4.6, 1.9, 29.24], [6.13, 3.89, 29.56], [5.21, 7.55, 50.69], [2.97, 7.55, 49.32], [4.82, 7.55, 49.19], [4.86, 9.31, 48.56], [0.46, 7.55, 48.46], [1.98, 7.55, 47.9], [2.29, 9.31, 47.43], [4.16, 7.54, 46.94], [4.48, 9.3, 46.48], [6.0, 9.3, 45.93], [1.6, 7.55, 45.81], [1.64, 9.34, 45.19], [3.47, 9.3, 45.07], [5.24, 7.47, 43.67], [1.28, 9.39, 43.67], [3.05, 7.55, 42.27], [4.89, 7.52, 42.14], [4.93, 9.32, 41.51], [0.53, 7.63, 41.44], [2.04, 7.53, 40.85], [2.35, 9.3, 40.37], [4.22, 7.55, 39.92], [4.52, 9.32, 39.44], [6.03, 9.22, 38.86], [1.64, 7.53, 38.79], [1.67, 9.33, 38.16], [3.51, 9.3, 38.03], [5.28, 7.47, 36.63], [1.31, 9.39, 36.63], [3.06, 7.54, 35.25], [5.04, 7.52, 35.09], [4.9, 9.26, 34.44], [0.54, 7.56, 34.39], [2.12, 7.57, 33.9], [2.28, 9.24, 33.19], [4.11, 7.53, 32.77], [4.46, 9.29, 32.31], [5.98, 9.3, 31.68], [1.56, 7.55, 31.24], [1.6, 9.38, 30.93], [3.43, 9.33, 30.88], [1.17, 9.58, 29.32], [5.21, 4.02, 50.69], [2.97, 4.02, 49.32], [4.82, 4.02, 49.19], [4.86, 5.78, 48.56], [0.46, 4.02, 48.46], [1.98, 4.02, 47.9], [2.29, 5.78, 47.43], [4.16, 4.02, 46.94], [4.48, 5.77, 46.48], [6.0, 5.77, 45.93], [1.6, 4.03, 45.81], [1.64, 5.82, 45.19], [3.47, 5.77, 45.07], [5.24, 3.94, 43.67], [1.28, 5.86, 43.67], [3.05, 4.03, 42.27], [4.89, 4.0, 42.14], [4.93, 5.79, 41.51], [0.53, 4.11, 41.44], [2.04, 4.0, 40.85], [2.35, 5.77, 40.37], [4.22, 4.03, 39.92], [4.52, 5.8, 39.44], [6.03, 5.7, 38.86], [1.64, 4.01, 38.79], [1.67, 5.8, 38.16], [3.51, 5.77, 38.03], [5.28, 3.94, 36.63], [1.31, 5.86, 36.63], [3.06, 4.1, 35.16], [4.96, 4.04, 35.11], [4.92, 5.8, 34.43], [0.51, 4.01, 34.37], [2.05, 4.03, 33.81], [2.23, 5.85, 33.19], [4.16, 4.02, 32.82], [4.49, 5.77, 32.38], [6.02, 5.73, 31.75], [1.66, 3.97, 31.8], [1.65, 5.83, 31.24], [3.44, 5.72, 30.93], [1.07, 5.32, 29.53], [5.21, 0.5, 50.69], [2.97, 0.5, 49.32], [4.82, 0.5, 49.19], [4.86, 2.26, 48.56], [0.46, 0.5, 48.46], [1.98, 0.5, 47.9], [2.29, 2.26, 47.43], [4.16, 0.49, 46.94], [4.48, 2.25, 46.48], [6.0, 2.25, 45.93], [1.6, 0.51, 45.81], [1.64, 2.3, 45.19], [3.47, 2.25, 45.07], [5.24, 0.42, 43.67], [1.28, 2.34, 43.67], [3.05, 0.5, 42.27], [4.89, 0.48, 42.14], [4.93, 2.27, 41.51], [0.53, 0.58, 41.44], [2.04, 0.48, 40.85], [2.35, 2.25, 40.37], [4.22, 0.5, 39.92], [4.52, 2.27, 39.44], [6.03, 2.17, 38.86], [1.64, 0.49, 38.79], [1.67, 2.28, 38.16], [3.51, 2.25, 38.03], [5.28, 0.42, 36.63], [1.31, 2.34, 36.63], [3.06, 0.47, 35.23], [4.94, 0.43, 35.12], [4.9, 2.25, 34.51], [0.49, 0.5, 34.4], [2.04, 0.46, 33.87], [2.4, 2.24, 33.33], [4.21, 0.47, 32.89], [4.55, 2.24, 32.62], [6.02, 2.26, 31.86], [1.63, 0.5, 31.82], [1.67, 2.24, 31.29], [3.55, 2.19, 30.97], [1.33, 2.38, 29.68], [5.21, 11.07, 50.69], [2.97, 11.07, 49.32], [4.82, 11.07, 49.19], [4.86, 12.83, 48.56], [0.46, 11.07, 48.46], [1.98, 11.07, 47.9], [2.29, 12.83, 47.43], [4.16, 11.06, 46.94], [4.48, 12.82, 46.48], [6.0, 12.82, 45.93], [1.6, 11.08, 45.81], [1.64, 12.87, 45.19], [3.47, 12.82, 45.07], [5.24, 10.99, 43.67], [1.28, 12.91, 43.67], [3.05, 11.08, 42.27], [4.89, 11.05, 42.14], [4.93, 12.84, 41.51], [0.53, 11.15, 41.44], [2.04, 11.05, 40.85], [2.35, 12.82, 40.37], [4.22, 11.08, 39.92], [4.52, 12.85, 39.44], [6.03, 12.75, 38.86], [1.64, 11.06, 38.79], [1.67, 12.85, 38.16], [3.51, 12.82, 38.03], [5.28, 10.99, 36.63], [1.31, 12.91, 36.63], [3.04, 10.98, 35.16], [4.96, 10.99, 35.1], [4.89, 12.76, 34.49], [0.5, 11.01, 34.35], [2.05, 11.01, 33.8], [2.3, 12.8, 33.33], [4.14, 11.03, 32.79], [4.53, 12.79, 32.48], [6.02, 12.81, 31.83], [1.64, 11.06, 31.67], [1.69, 12.84, 31.2], [3.48, 12.88, 31.03], [1.27, 12.97, 29.62]], "largest_force_eV_per_A": 0.063}, "notes_on_the_results": {"warnings": ["ZnSnSb₂'s bare levels, and so the dipole, are those of its partly filled plane, and may be far from a real surface's. So may the line-up, where the crystals hardly bond.", "r²SCAN all but closes ZnSnSb₂'s gap, so its edges are less sure.", "In r²SCAN's narrower gaps the two crystals' bands overlap, so charge that passes between them may make the offsets too small.", "Alone, the slab of ZnSnSb₂ has rearranged, moving an atom of Zn by 1.4 Å, much as in the joined cell. Its bare levels are that slab's, and the work is measured against it."]}, "run_times": ["structure search with the learned potential PET-MAD and D3 (232 atoms): 1,000 s on 16 vCPUs (AMD EPYC).", "r²SCAN+rVV10 potentials and edges of a bulk crystal in our DFT code, 2 runs (8 to 14 atoms): 6 to 10 s each on 16 vCPUs (AMD EPYC).", "HSE06 band edges of a bulk crystal in our DFT code, 2 runs (8 to 14 atoms): 11 to 34 s each on 16 vCPUs (AMD EPYC, Intel Xeon).", "r²SCAN+rVV10 relaxation of a slab in our DFT code, 5 runs (64 to 232 atoms): 76 to 2,778 s each on 16 vCPUs (AMD EPYC, Intel Xeon).", "r²SCAN+rVV10 single point of a slab in our DFT code, 5 runs (64 to 232 atoms): 41 to 584 s each on 16 vCPUs (AMD EPYC, Intel Xeon)."]}